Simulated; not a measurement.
{"series": "Thermal ALD on IrAl(110) with Al(CH3)3 and then H2", "what_changes": "the metal's precursor", "about": "These values are gathered from the members' own records, and the series may have further members that aren't given here. A pair of members is compared in the methods that have both. The methods disagree on it if two put it in opposite orders, each by more than any stated margin, and it's otherwise too close to tell if one is within that margin. Signs are counted likewise. A percentage is null where the mean size is within the margin. Agreement between methods doesn't show that they're right.", "quantities": [{"quantity": "the lowest temperature at which the film grows, limited or not, in K", "methods_and_checks": ["Our own mean-field simulations of thermal ALD on one face of the film, every 25 °C from 50 to 650 °C, with rate constants from plane-wave DFT: rev-vdW-DF2's structures and vibrations, and each functional's single points. Doses are 10 Pa of the precursor for 2 s and 100 Pa of each co-reactant for 10 s. optB88-vdW is close kin to rev-vdW-DF2, and RPBE has no dispersion, which can give a molecule a false barrier to landing. The model has only the film's own surface and buries free carbon only where a quantity says so, so it can miss the decomposition that ends a real window. It assumes that by-products never return, so that an uphill cycle can run, that a dose of Si or B limits itself, and that just one layer of a compound film can react in a cycle, and mixes freely. It also assumes that H and a co-reactant's own species don't crowd the precursor's, though in DFT's layers they do. Many windows rest on that, so a note gives rev-vdW-DF2's value with shared crowding where it differs. Each cycle has its own list of steps, whose choice can change a carbon-bearing precursor's growth hundreds of times, and decide whether there is any. A full layer can jam, since a step's products need their whole size in it, which can give a false lack of growth. Growth can be very sensitive to those sizes: making one residue 7% smaller cut one cycle's a hundredfold, and giving fragments that differ only in H their own sizes, in place of one, moved some onsets by over 200 K, in several functionals alike. Growth counts as the film's where it's near its composition, the precursor doesn't go on depositing with its residues, and no one foreign solid stays favoured, with over one atom a nm² of its foreign elements on the face, through all the doses (in unlimited growth, the precursor's) of the last cycle, or of most of the last ones where they swing. One usually is after some dose, so a real film may be impure. Growth doesn't count as self-limited where a longer dose of the precursor, or of a co-reactant with Al or Zn, was found to raise the deposit steeply, to several layers. All four functionals put every checked deposition from a halide, a carbonyl or RuO4 too far uphill, by about half of its enthalpy's mean size, so a lack of growth, or etching, may be false even where they agree. This model missed our pass mark against published processes (70% of each outcome right, and temperatures within 50 K, better than guessing their median and 75% in order). So did an earlier version, whose cases guided its changes. It ran at its own doses, on flat faces, and is fitted to no case, but wasn't built blind to any. Growth counted, self-limited or not, at any temperature that the paper tried, unless one foreign solid stayed favoured. The figures are rev-vdW-DF2's. Its new cases are too few for a pass. Of 6 processes that grew the metal, it grew it in 3, but all of those are just old cases with one more dose. In 6 that grew an oxide or a nitride, it grew no metal, but nothing else either. For 7 precursors, its temperatures of decomposition were a mean 219 K from the published ones (42% of the absolute temperature; +162 K with its sign), or 120 K (23%; +40 K) if their carbon can become graphite, against 85 K for guessing their median. Many of the published ones are only upper bounds, and one is disputed. On the old cases, which are no test of the changes, it grew the metal in 19 of the 24 that did (RPBE in 4, and rev-vdW-DF2 in 2 if every adsorbate crowds every other), and wrongly in 3 of the 11 that didn't. It was off by 78 K (16%; +58 K) in 18 lowest reported temperatures of growth, against 47 K for guessing, and by 267 K (50%; +255 K) in 8 of decomposition, or 126 K (24%; +37 K) with graphite, against 86 K. Temperatures outside 50 to 650 °C count as those ends, and without graphite 9 of the 15 precursors didn't decompose below 650 °C. Most of the processes that grew the metal burn the ligands of Ru, Rh or Ir, and none confirms the model's growth from a chloride, or of a silicide or an aluminide. The model also missed our pass mark on published processes for Co, Cu, Ni, Pt, W and four nitrides, with no silicide or aluminide among them. They were listed beforehand, but the model was then changed after runs on closely related cycles, and a few weren't calculated. In rev-vdW-DF2 it grew the metal in 13 of 15 that did (7 if every adsorbate crowds every other, and 4 in RPBE), though two of those were only a Cu precursor's own decomposition. The count stayed at 13 until more of nitrogen's steps were added, which made it 14, but that came after these results had been seen, so the gain is no test. It grew the metal in just 2 of 12 more that had been set aside as poorer tests. It grew a conducting nitride in 2 of 10 that did, and only from 450 °C. Of 28 that gave an oxide, another nitride or nothing, it wrongly grew the conductor in 11 (4 with that crowding), and nothing in 14. With O₂ or O₃ as the only co-reactant, all 12 processes of Co, Cu, Ni and W really gave oxides, but it gave the metal in 7. It was off by a mean 122 K (23% of the absolute temperature; +89 K with its sign) in 11 lowest reported temperatures of growth, most of all on the nitrides, against 79 K for guessing their median. In 11 temperatures of decomposition, many only bounds and none on Cu or Ni, it was off by 264 K (51%; +264 K), or 135 K (26%; +84 K) with graphite, against 66 K. Those figures count as 650 °C the 2 that didn't grow below that, and the 7 that didn't decompose (1 with graphite)."], "members": [{"member": "Ir(C2H4)2Cp", "note": "None up to 923 K in rev-vdW-DF2, optB88-vdW and RPBE. With shared crowding, 648 K. The cycles already deposit from 548 K in rev-vdW-DF2 (solid C) and 573 K in optB88-vdW (solid C), and only the favouring of that solid keeps this from counting. How much of it would form wasn't calculated. The precursor's carbon has no sink in the model's main runs, so any that stays shuts the face, and limits the growth by assumption. A lack of deposition by the precursor alone, or a window's upper end, is therefore no sign that it's stable. In the other limit, if its carbon can also become graphite with no barrier, which may be too easy, the precursor alone first goes on depositing at 425 °C in rev-vdW-DF2. Only bare C atoms and chains become graphite, so any other fragments can jam the face, and delay that by over 100 K.", "r²SCAN+rVV10": 548.0}, {"member": "Ir(CH2CHCH2)(CO)3", "note": "None up to 923 K in optB88-vdW and RPBE. The cycles already deposit from 548 K in rev-vdW-DF2 (solid C), 573 K in optB88-vdW (solid C) and 823 K in RPBE (solid C), and only the favouring of that solid keeps this from counting. How much of it would form wasn't calculated. Any metal from the precursor by itself grows at this compound face's rates, though it would soon cover the face, so such growth may be false. At 375 to 400 °C in r²SCAN+rVV10; 400 °C in RPBE the deposit rises in step with the precursor's dose, though the precursor alone deposits almost nothing. That run has only the shared steps, and may crowd the precursor's own O, N or Si differently, so either result may be false. The precursor's carbon has no sink in the model's main runs, so any that stays shuts the face, and limits the growth by assumption. A lack of deposition by the precursor alone, or a window's upper end, is therefore no sign that it's stable. In the other limit, if its carbon can also become graphite with no barrier, which may be too easy, the precursor alone first goes on depositing at 275 °C in rev-vdW-DF2. Only bare C atoms and chains become graphite, so any other fragments can jam the face, and delay that by over 100 K. Growth counts as self-limited at 375 °C in optB88-vdW, but may not be saturated, since at up to 100 K less the deposit rises steeply with a longer dose. In rev-vdW-DF2 at 350 to 400 °C a dose converts or removes nearly all of the main solid in the one layer within reach, so with a deeper reach it might go on.", "rev-vdW-DF2": 598.0, "r²SCAN+rVV10": 573.0}, {"member": "Ir(CH2CHCH2)3", "note": "None up to 923 K in rev-vdW-DF2, optB88-vdW and RPBE. The cycles already deposit from 548 K in rev-vdW-DF2 (solid C) and 548 K in optB88-vdW (solid C), and only the favouring of that solid keeps this from counting. How much of it would form wasn't calculated. The precursor's carbon has no sink in the model's main runs, so any that stays shuts the face, and limits the growth by assumption. A lack of deposition by the precursor alone, or a window's upper end, is therefore no sign that it's stable. In the other limit, if its carbon can also become graphite with no barrier, which may be too easy, the precursor alone first goes on depositing at 275 °C in rev-vdW-DF2. Only bare C atoms and chains become graphite, so any other fragments can jam the face, and delay that by over 100 K. Growth counts as self-limited at 350 to 425 °C in optB88-vdW, but may not be saturated, since at up to 100 K less the deposit rises steeply with a longer dose.", "r²SCAN+rVV10": 573.0}, {"member": "Ir(EtCp)(cod)", "note": "None up to 923 K in rev-vdW-DF2, r²SCAN+rVV10, optB88-vdW and RPBE. The precursor's carbon has no sink in the model's main runs, so any that stays shuts the face, and limits the growth by assumption. A lack of deposition by the precursor alone, or a window's upper end, is therefore no sign that it's stable. In the other limit, if its carbon can also become graphite with no barrier, which may be too easy, the precursor alone first goes on depositing at 400 °C in rev-vdW-DF2. Only bare C atoms and chains become graphite, so any other fragments can jam the face, and delay that by over 100 K. Growth counts as self-limited at 550 to 625 °C in r²SCAN+rVV10, but may not be saturated, since at up to 100 K less the deposit rises steeply with a longer dose."}, {"member": "Ir(Me-amd)(CO)2", "note": "None up to 923 K in rev-vdW-DF2, r²SCAN+rVV10 and optB88-vdW. The cycles already deposit from 923 K in rev-vdW-DF2 (solid C), 898 K in r²SCAN+rVV10 (solid C) and 723 K in optB88-vdW (solid C), and only the favouring of that solid keeps this from counting. How much of it would form wasn't calculated. Any metal from the precursor by itself grows at this compound face's rates, though it would soon cover the face, so such growth may be false. As the precursor lands, a ligand already lets go of much of its hold on the metal, so its binding includes that, and its first barriers aren't those of the whole molecule. Whether a search finds such a form is partly chance, and can make similar precursors' binding differ by over 2 eV. The precursor's carbon has no sink in the model's main runs, so any that stays shuts the face, and limits the growth by assumption. A lack of deposition by the precursor alone, or a window's upper end, is therefore no sign that it's stable. In the other limit, if its carbon can also become graphite with no barrier, which may be too easy, the precursor alone first goes on depositing at 125 °C in rev-vdW-DF2. Only bare C atoms and chains become graphite, so any other fragments can jam the face, and delay that by over 100 K. Growth counts as self-limited at 175 °C in r²SCAN+rVV10, though it's unlimited at a lower temperature. Only thresholds tell the two apart, so it may still rise in step with the dose.", "RPBE": 848.0}, {"member": "Ir(acac)(CO)2", "note": "None up to 923 K in rev-vdW-DF2, r²SCAN+rVV10, optB88-vdW and RPBE. The cycles already deposit from 673 K in RPBE (solid C), and only the favouring of that solid keeps this from counting. How much of it would form wasn't calculated. Any metal from the precursor by itself grows at this compound face's rates, though it would soon cover the face, so such growth may be false. The precursor's carbon has no sink in the model's main runs, so any that stays shuts the face, and limits the growth by assumption. A lack of deposition by the precursor alone, or a window's upper end, is therefore no sign that it's stable. In the other limit, if its carbon can also become graphite with no barrier, which may be too easy, the precursor alone still stops up to 650 °C in rev-vdW-DF2. Other residues, or fragments that don't reach bare C, can still shut the face, so that is no sign of stability either."}, {"member": "Ir(acac)3", "note": "None up to 923 K in rev-vdW-DF2, r²SCAN+rVV10, optB88-vdW and RPBE. The precursor's carbon has no sink in the model's main runs, so any that stays shuts the face, and limits the growth by assumption. A lack of deposition by the precursor alone, or a window's upper end, is therefore no sign that it's stable. In the other limit, if its carbon can also become graphite with no barrier, which may be too easy, the precursor alone still stops up to 650 °C in rev-vdW-DF2. Other residues, or fragments that don't reach bare C, can still shut the face, so that is no sign of stability either."}, {"member": "IrCl(CO)3", "note": "With shared crowding, 648 K. The cycles already deposit from 373 K in rev-vdW-DF2 (solid Al2O3) and 398 K in r²SCAN+rVV10 (solid Al2O3), and only the favouring of that solid keeps this from counting. How much of it would form wasn't calculated. Any metal from the precursor by itself grows at this compound face's rates, though it would soon cover the face, so such growth may be false. The precursor's carbon has no sink in the model's main runs, so any that stays shuts the face, and limits the growth by assumption. A lack of deposition by the precursor alone, or a window's upper end, is therefore no sign that it's stable. In the other limit, if its carbon can also become graphite with no barrier, which may be too easy, the precursor alone first goes on depositing at 250 °C in rev-vdW-DF2. Only bare C atoms and chains become graphite, so any other fragments can jam the face, and delay that by over 100 K. IrCl3 (which is assumed to be as volatile as IrI3) leaves as fast as its vapour pressure in the model allows at 575 to 650 °C in r²SCAN+rVV10. That rate is an upper bound, and the pressure can be several powers of ten off, so any etching, onset or end of growth there is unsure. Growth counts as self-limited at 275 °C in r²SCAN+rVV10, though it's unlimited at a lower temperature. Only thresholds tell the two apart, so it may still rise in step with the dose. At 225 and 300 °C in rev-vdW-DF2; 350 °C in optB88-vdW the cycles don't settle, but swing, and their mean is given. Such swings need the model's uniform layer, and may not be real. In rev-vdW-DF2 at 225 to 400 °C a dose converts or removes nearly all of the main solid in the one layer within reach, so with a deeper reach it might go on. Near or below the simulated amounts of Cl*, DFT's layers rebuild the face or react, so their saturation is unsure, and a real face may go on reacting.", "rev-vdW-DF2": 498.0, "r²SCAN+rVV10": 573.0, "optB88-vdW": 623.0, "RPBE": 823.0}, {"member": "IrCp(CO)2", "note": "None up to 923 K in RPBE. With shared crowding, none. The cycles already deposit from 548 K in rev-vdW-DF2 (solid C), 573 K in optB88-vdW (solid C) and 648 K in RPBE (solid C), and only the favouring of that solid keeps this from counting. How much of it would form wasn't calculated. The precursor's carbon has no sink in the model's main runs, so any that stays shuts the face, and limits the growth by assumption. A lack of deposition by the precursor alone, or a window's upper end, is therefore no sign that it's stable. In the other limit, if its carbon can also become graphite with no barrier, which may be too easy, the precursor alone first goes on depositing at 475 °C in rev-vdW-DF2. Only bare C atoms and chains become graphite, so any other fragments can jam the face, and delay that by over 100 K. Growth counts as self-limited at 475 to 550 °C in r²SCAN+rVV10; 450 to 525 °C in RPBE, but may not be saturated, since at up to 100 K less the deposit rises steeply with a longer dose.", "rev-vdW-DF2": 748.0, "r²SCAN+rVV10": 573.0, "optB88-vdW": 723.0}, {"member": "IrF6", "note": "None up to 923 K in rev-vdW-DF2 and optB88-vdW. With shared crowding, 648 K. The cycles already deposit from 673 K in optB88-vdW (solid AlF3), and only the favouring of that solid keeps this from counting. How much of it would form wasn't calculated. AlF or AlF3 or IrF4 leaves as fast as its vapour pressure in the model allows at 375 to 500 °C in rev-vdW-DF2; 50 to 75 and 475 to 650 °C in r²SCAN+rVV10; 50 and 425 to 550 °C in optB88-vdW; 150 to 200 °C in RPBE. That rate is an upper bound, and the pressure can be several powers of ten off, so any etching, onset or end of growth there is unsure. At 300 to 350 °C in rev-vdW-DF2; 350 to 400 and 450 °C in r²SCAN+rVV10; 300 to 400 °C in optB88-vdW the cycles don't settle, but swing, and their mean is given. Such swings need the model's uniform layer, and may not be real. In rev-vdW-DF2 at 350 to 400 °C a dose converts or removes nearly all of the main solid in the one layer within reach, so with a deeper reach it might go on. Near or below the simulated amounts of F*, DFT's layers rebuild the face or react, so their saturation is unsure, and a real face may go on reacting.", "r²SCAN+rVV10": 723.0, "RPBE": 748.0}, {"member": "IrH(PF3)4", "note": "None up to 923 K in rev-vdW-DF2, r²SCAN+rVV10, optB88-vdW and RPBE. AlF or AlF3 leaves as fast as its vapour pressure in the model allows at 425 and 500 to 525 °C in r²SCAN+rVV10; 425 °C in optB88-vdW. That rate is an upper bound, and the pressure can be several powers of ten off, so any etching, onset or end of growth there is unsure."}], "agreement": {"margin": 25.0, "all methods but RPBE": {"on_each_member's_sign": {"agree": 3, "disagree": 0}, "on_each_pair's_order": {"agree": 0, "disagree": 0, "too_close_to_tell": 3}}, "all methods": {"on_each_member's_sign": {"agree": 4, "disagree": 0}, "on_each_pair's_order": {"agree": 0, "disagree": 1, "too_close_to_tell": 3}}, "rev-vdW-DF2 against r²SCAN+rVV10": {"on_each_member's_sign": {"agree": 3, "disagree": 0}, "on_each_pair's_order": {"agree": 0, "disagree": 0, "too_close_to_tell": 3}, "mean_difference": 41.7, "mean_absolute_difference_as_percent_of_the_mean_size": 16.0, "mean_absolute_difference_in_changes_between_members_as_percent_of_their_mean_size": null}, "optB88-vdW against r²SCAN+rVV10": {"on_each_member's_sign": {"agree": 2, "disagree": 0}, "on_each_pair's_order": {"agree": 0, "disagree": 0, "too_close_to_tell": 1}, "mean_difference": 100.0, "mean_absolute_difference_as_percent_of_the_mean_size": 17.5, "mean_absolute_difference_in_changes_between_members_as_percent_of_their_mean_size": null}, "RPBE against r²SCAN+rVV10": {"on_each_member's_sign": {"agree": 2, "disagree": 0}, "on_each_pair's_order": {"agree": 0, "disagree": 1}, "mean_difference": 138.0, "mean_absolute_difference_as_percent_of_the_mean_size": 21.2, "mean_absolute_difference_in_changes_between_members_as_percent_of_their_mean_size": 150.0}}}, {"quantity": "the lowest temperature at which the precursor by itself goes on depositing its metal, or a carbide, nitride, oxide or phosphide of it, in K", "methods_and_checks": ["Our own mean-field simulations of thermal ALD on one face of the film, every 25 °C from 50 to 650 °C, with rate constants from plane-wave DFT: rev-vdW-DF2's structures and vibrations, and each functional's single points. Doses are 10 Pa of the precursor for 2 s and 100 Pa of each co-reactant for 10 s. optB88-vdW is close kin to rev-vdW-DF2, and RPBE has no dispersion, which can give a molecule a false barrier to landing. The model has only the film's own surface and buries free carbon only where a quantity says so, so it can miss the decomposition that ends a real window. It assumes that by-products never return, so that an uphill cycle can run, that a dose of Si or B limits itself, and that just one layer of a compound film can react in a cycle, and mixes freely. It also assumes that H and a co-reactant's own species don't crowd the precursor's, though in DFT's layers they do. Many windows rest on that, so a note gives rev-vdW-DF2's value with shared crowding where it differs. Each cycle has its own list of steps, whose choice can change a carbon-bearing precursor's growth hundreds of times, and decide whether there is any. A full layer can jam, since a step's products need their whole size in it, which can give a false lack of growth. Growth can be very sensitive to those sizes: making one residue 7% smaller cut one cycle's a hundredfold, and giving fragments that differ only in H their own sizes, in place of one, moved some onsets by over 200 K, in several functionals alike. Growth counts as the film's where it's near its composition, the precursor doesn't go on depositing with its residues, and no one foreign solid stays favoured, with over one atom a nm² of its foreign elements on the face, through all the doses (in unlimited growth, the precursor's) of the last cycle, or of most of the last ones where they swing. One usually is after some dose, so a real film may be impure. Growth doesn't count as self-limited where a longer dose of the precursor, or of a co-reactant with Al or Zn, was found to raise the deposit steeply, to several layers. All four functionals put every checked deposition from a halide, a carbonyl or RuO4 too far uphill, by about half of its enthalpy's mean size, so a lack of growth, or etching, may be false even where they agree. This model missed our pass mark against published processes (70% of each outcome right, and temperatures within 50 K, better than guessing their median and 75% in order). So did an earlier version, whose cases guided its changes. It ran at its own doses, on flat faces, and is fitted to no case, but wasn't built blind to any. Growth counted, self-limited or not, at any temperature that the paper tried, unless one foreign solid stayed favoured. The figures are rev-vdW-DF2's. Its new cases are too few for a pass. Of 6 processes that grew the metal, it grew it in 3, but all of those are just old cases with one more dose. In 6 that grew an oxide or a nitride, it grew no metal, but nothing else either. For 7 precursors, its temperatures of decomposition were a mean 219 K from the published ones (42% of the absolute temperature; +162 K with its sign), or 120 K (23%; +40 K) if their carbon can become graphite, against 85 K for guessing their median. Many of the published ones are only upper bounds, and one is disputed. On the old cases, which are no test of the changes, it grew the metal in 19 of the 24 that did (RPBE in 4, and rev-vdW-DF2 in 2 if every adsorbate crowds every other), and wrongly in 3 of the 11 that didn't. It was off by 78 K (16%; +58 K) in 18 lowest reported temperatures of growth, against 47 K for guessing, and by 267 K (50%; +255 K) in 8 of decomposition, or 126 K (24%; +37 K) with graphite, against 86 K. Temperatures outside 50 to 650 °C count as those ends, and without graphite 9 of the 15 precursors didn't decompose below 650 °C. Most of the processes that grew the metal burn the ligands of Ru, Rh or Ir, and none confirms the model's growth from a chloride, or of a silicide or an aluminide. The model also missed our pass mark on published processes for Co, Cu, Ni, Pt, W and four nitrides, with no silicide or aluminide among them. They were listed beforehand, but the model was then changed after runs on closely related cycles, and a few weren't calculated. In rev-vdW-DF2 it grew the metal in 13 of 15 that did (7 if every adsorbate crowds every other, and 4 in RPBE), though two of those were only a Cu precursor's own decomposition. The count stayed at 13 until more of nitrogen's steps were added, which made it 14, but that came after these results had been seen, so the gain is no test. It grew the metal in just 2 of 12 more that had been set aside as poorer tests. It grew a conducting nitride in 2 of 10 that did, and only from 450 °C. Of 28 that gave an oxide, another nitride or nothing, it wrongly grew the conductor in 11 (4 with that crowding), and nothing in 14. With O₂ or O₃ as the only co-reactant, all 12 processes of Co, Cu, Ni and W really gave oxides, but it gave the metal in 7. It was off by a mean 122 K (23% of the absolute temperature; +89 K with its sign) in 11 lowest reported temperatures of growth, most of all on the nitrides, against 79 K for guessing their median. In 11 temperatures of decomposition, many only bounds and none on Cu or Ni, it was off by 264 K (51%; +264 K), or 135 K (26%; +84 K) with graphite, against 66 K. Those figures count as 650 °C the 2 that didn't grow below that, and the 7 that didn't decompose (1 with graphite)."], "members": [{"member": "Ir(C2H4)2Cp", "note": "No temperature can be given in rev-vdW-DF2, r²SCAN+rVV10, optB88-vdW and RPBE. The precursor's carbon has no sink in the model's main runs, so any that stays shuts the face, and limits the growth by assumption. A lack of deposition by the precursor alone, or a window's upper end, is therefore no sign that it's stable. In the other limit, if its carbon can also become graphite with no barrier, which may be too easy, the precursor alone first goes on depositing at 425 °C in rev-vdW-DF2. Only bare C atoms and chains become graphite, so any other fragments can jam the face, and delay that by over 100 K."}, {"member": "Ir(CH2CHCH2)(CO)3", "note": "No temperature can be given in rev-vdW-DF2. Any metal from the precursor by itself grows at this compound face's rates, though it would soon cover the face, so such growth may be false. At 375 to 400 °C in r²SCAN+rVV10; 400 °C in RPBE the deposit rises in step with the precursor's dose, though the precursor alone deposits almost nothing. That run has only the shared steps, and may crowd the precursor's own O, N or Si differently, so either result may be false. The precursor's carbon has no sink in the model's main runs, so any that stays shuts the face, and limits the growth by assumption. A lack of deposition by the precursor alone, or a window's upper end, is therefore no sign that it's stable. In the other limit, if its carbon can also become graphite with no barrier, which may be too easy, the precursor alone first goes on depositing at 275 °C in rev-vdW-DF2. Only bare C atoms and chains become graphite, so any other fragments can jam the face, and delay that by over 100 K.", "r²SCAN+rVV10": 698.0, "optB88-vdW": 598.0, "RPBE": 598.0}, {"member": "Ir(CH2CHCH2)3", "note": "No temperature can be given in rev-vdW-DF2, r²SCAN+rVV10, optB88-vdW and RPBE. The precursor's carbon has no sink in the model's main runs, so any that stays shuts the face, and limits the growth by assumption. A lack of deposition by the precursor alone, or a window's upper end, is therefore no sign that it's stable. In the other limit, if its carbon can also become graphite with no barrier, which may be too easy, the precursor alone first goes on depositing at 275 °C in rev-vdW-DF2. Only bare C atoms and chains become graphite, so any other fragments can jam the face, and delay that by over 100 K."}, {"member": "Ir(EtCp)(cod)", "note": "No temperature can be given in rev-vdW-DF2, r²SCAN+rVV10, optB88-vdW and RPBE. The precursor's carbon has no sink in the model's main runs, so any that stays shuts the face, and limits the growth by assumption. A lack of deposition by the precursor alone, or a window's upper end, is therefore no sign that it's stable. In the other limit, if its carbon can also become graphite with no barrier, which may be too easy, the precursor alone first goes on depositing at 400 °C in rev-vdW-DF2. Only bare C atoms and chains become graphite, so any other fragments can jam the face, and delay that by over 100 K."}, {"member": "Ir(Me-amd)(CO)2", "note": "Any metal from the precursor by itself grows at this compound face's rates, though it would soon cover the face, so such growth may be false. As the precursor lands, a ligand already lets go of much of its hold on the metal, so its binding includes that, and its first barriers aren't those of the whole molecule. Whether a search finds such a form is partly chance, and can make similar precursors' binding differ by over 2 eV. The precursor's carbon has no sink in the model's main runs, so any that stays shuts the face, and limits the growth by assumption. A lack of deposition by the precursor alone, or a window's upper end, is therefore no sign that it's stable. In the other limit, if its carbon can also become graphite with no barrier, which may be too easy, the precursor alone first goes on depositing at 125 °C in rev-vdW-DF2. Only bare C atoms and chains become graphite, so any other fragments can jam the face, and delay that by over 100 K.", "rev-vdW-DF2": 398.0, "r²SCAN+rVV10": 423.0, "optB88-vdW": 398.0, "RPBE": 423.0}, {"member": "Ir(acac)(CO)2", "note": "No temperature can be given in rev-vdW-DF2, r²SCAN+rVV10 and optB88-vdW. Any metal from the precursor by itself grows at this compound face's rates, though it would soon cover the face, so such growth may be false. The precursor's carbon has no sink in the model's main runs, so any that stays shuts the face, and limits the growth by assumption. A lack of deposition by the precursor alone, or a window's upper end, is therefore no sign that it's stable. In the other limit, if its carbon can also become graphite with no barrier, which may be too easy, the precursor alone still stops up to 650 °C in rev-vdW-DF2. Other residues, or fragments that don't reach bare C, can still shut the face, so that is no sign of stability either.", "RPBE": 898.0}, {"member": "Ir(acac)3", "note": "No temperature can be given in rev-vdW-DF2, r²SCAN+rVV10, optB88-vdW and RPBE. The precursor's carbon has no sink in the model's main runs, so any that stays shuts the face, and limits the growth by assumption. A lack of deposition by the precursor alone, or a window's upper end, is therefore no sign that it's stable. In the other limit, if its carbon can also become graphite with no barrier, which may be too easy, the precursor alone still stops up to 650 °C in rev-vdW-DF2. Other residues, or fragments that don't reach bare C, can still shut the face, so that is no sign of stability either."}, {"member": "IrCl(CO)3", "note": "Any metal from the precursor by itself grows at this compound face's rates, though it would soon cover the face, so such growth may be false. The precursor's carbon has no sink in the model's main runs, so any that stays shuts the face, and limits the growth by assumption. A lack of deposition by the precursor alone, or a window's upper end, is therefore no sign that it's stable. In the other limit, if its carbon can also become graphite with no barrier, which may be too easy, the precursor alone first goes on depositing at 250 °C in rev-vdW-DF2. Only bare C atoms and chains become graphite, so any other fragments can jam the face, and delay that by over 100 K. IrCl3 (which is assumed to be as volatile as IrI3) leaves as fast as its vapour pressure in the model allows at 575 to 650 °C in r²SCAN+rVV10. That rate is an upper bound, and the pressure can be several powers of ten off, so any etching, onset or end of growth there is unsure. Near or below the simulated amounts of Cl*, DFT's layers rebuild the face or react, so their saturation is unsure, and a real face may go on reacting.", "rev-vdW-DF2": 523.0, "r²SCAN+rVV10": 523.0, "optB88-vdW": 548.0, "RPBE": 473.0}, {"member": "IrCp(CO)2", "note": "No temperature can be given in rev-vdW-DF2, r²SCAN+rVV10, optB88-vdW and RPBE. The precursor's carbon has no sink in the model's main runs, so any that stays shuts the face, and limits the growth by assumption. A lack of deposition by the precursor alone, or a window's upper end, is therefore no sign that it's stable. In the other limit, if its carbon can also become graphite with no barrier, which may be too easy, the precursor alone first goes on depositing at 475 °C in rev-vdW-DF2. Only bare C atoms and chains become graphite, so any other fragments can jam the face, and delay that by over 100 K."}, {"member": "IrF6", "note": "None up to 923 K in rev-vdW-DF2, r²SCAN+rVV10, optB88-vdW and RPBE. AlF3 leaves as fast as its vapour pressure in the model allows at 375 °C in rev-vdW-DF2; 500 to 525 °C in r²SCAN+rVV10; 425 °C in optB88-vdW; 150 °C in RPBE. That rate is an upper bound, and the pressure can be several powers of ten off, so any etching, onset or end of growth there is unsure. Near or below the simulated amounts of F*, DFT's layers rebuild the face or react, so their saturation is unsure, and a real face may go on reacting."}, {"member": "IrH(PF3)4", "note": "None up to 923 K in rev-vdW-DF2, r²SCAN+rVV10, optB88-vdW and RPBE. AlF3 leaves as fast as its vapour pressure in the model allows at 500 to 525 °C in r²SCAN+rVV10; 425 °C in optB88-vdW. That rate is an upper bound, and the pressure can be several powers of ten off, so any etching, onset or end of growth there is unsure."}], "agreement": {"margin": 25.0, "all methods but RPBE": {"on_each_member's_sign": {"agree": 3, "disagree": 0}, "on_each_pair's_order": {"agree": 3, "disagree": 0}}, "all methods": {"on_each_member's_sign": {"agree": 3, "disagree": 0}, "on_each_pair's_order": {"agree": 3, "disagree": 0}}, "optB88-vdW against r²SCAN+rVV10": {"on_each_member's_sign": {"agree": 3, "disagree": 0}, "on_each_pair's_order": {"agree": 3, "disagree": 0}, "mean_difference": -33.3, "mean_absolute_difference_as_percent_of_the_mean_size": 9.1, "mean_absolute_difference_in_changes_between_members_as_percent_of_their_mean_size": 45.5}, "rev-vdW-DF2 against r²SCAN+rVV10": {"on_each_member's_sign": {"agree": 2, "disagree": 0}, "on_each_pair's_order": {"agree": 1, "disagree": 0}, "mean_difference": -12.5, "mean_absolute_difference_as_percent_of_the_mean_size": 2.6, "mean_absolute_difference_in_changes_between_members_as_percent_of_their_mean_size": 25.0}, "RPBE against r²SCAN+rVV10": {"on_each_member's_sign": {"agree": 3, "disagree": 0}, "on_each_pair's_order": {"agree": 3, "disagree": 0}, "mean_difference": -50.0, "mean_absolute_difference_as_percent_of_the_mean_size": 9.1, "mean_absolute_difference_in_changes_between_members_as_percent_of_their_mean_size": 36.4}}}, {"quantity": "the lowest temperature at which one dose of the precursor by itself leaves a C atom a nm² in broken ligands, in K", "methods_and_checks": ["Our own mean-field simulations of thermal ALD on one face of the film, every 25 °C from 50 to 650 °C, with rate constants from plane-wave DFT: rev-vdW-DF2's structures and vibrations, and each functional's single points. Doses are 10 Pa of the precursor for 2 s and 100 Pa of each co-reactant for 10 s. optB88-vdW is close kin to rev-vdW-DF2, and RPBE has no dispersion, which can give a molecule a false barrier to landing. The model has only the film's own surface and buries free carbon only where a quantity says so, so it can miss the decomposition that ends a real window. It assumes that by-products never return, so that an uphill cycle can run, that a dose of Si or B limits itself, and that just one layer of a compound film can react in a cycle, and mixes freely. It also assumes that H and a co-reactant's own species don't crowd the precursor's, though in DFT's layers they do. Many windows rest on that, so a note gives rev-vdW-DF2's value with shared crowding where it differs. Each cycle has its own list of steps, whose choice can change a carbon-bearing precursor's growth hundreds of times, and decide whether there is any. A full layer can jam, since a step's products need their whole size in it, which can give a false lack of growth. Growth can be very sensitive to those sizes: making one residue 7% smaller cut one cycle's a hundredfold, and giving fragments that differ only in H their own sizes, in place of one, moved some onsets by over 200 K, in several functionals alike. Growth counts as the film's where it's near its composition, the precursor doesn't go on depositing with its residues, and no one foreign solid stays favoured, with over one atom a nm² of its foreign elements on the face, through all the doses (in unlimited growth, the precursor's) of the last cycle, or of most of the last ones where they swing. One usually is after some dose, so a real film may be impure. Growth doesn't count as self-limited where a longer dose of the precursor, or of a co-reactant with Al or Zn, was found to raise the deposit steeply, to several layers. All four functionals put every checked deposition from a halide, a carbonyl or RuO4 too far uphill, by about half of its enthalpy's mean size, so a lack of growth, or etching, may be false even where they agree. This model missed our pass mark against published processes (70% of each outcome right, and temperatures within 50 K, better than guessing their median and 75% in order). So did an earlier version, whose cases guided its changes. It ran at its own doses, on flat faces, and is fitted to no case, but wasn't built blind to any. Growth counted, self-limited or not, at any temperature that the paper tried, unless one foreign solid stayed favoured. The figures are rev-vdW-DF2's. Its new cases are too few for a pass. Of 6 processes that grew the metal, it grew it in 3, but all of those are just old cases with one more dose. In 6 that grew an oxide or a nitride, it grew no metal, but nothing else either. For 7 precursors, its temperatures of decomposition were a mean 219 K from the published ones (42% of the absolute temperature; +162 K with its sign), or 120 K (23%; +40 K) if their carbon can become graphite, against 85 K for guessing their median. Many of the published ones are only upper bounds, and one is disputed. On the old cases, which are no test of the changes, it grew the metal in 19 of the 24 that did (RPBE in 4, and rev-vdW-DF2 in 2 if every adsorbate crowds every other), and wrongly in 3 of the 11 that didn't. It was off by 78 K (16%; +58 K) in 18 lowest reported temperatures of growth, against 47 K for guessing, and by 267 K (50%; +255 K) in 8 of decomposition, or 126 K (24%; +37 K) with graphite, against 86 K. Temperatures outside 50 to 650 °C count as those ends, and without graphite 9 of the 15 precursors didn't decompose below 650 °C. Most of the processes that grew the metal burn the ligands of Ru, Rh or Ir, and none confirms the model's growth from a chloride, or of a silicide or an aluminide. The model also missed our pass mark on published processes for Co, Cu, Ni, Pt, W and four nitrides, with no silicide or aluminide among them. They were listed beforehand, but the model was then changed after runs on closely related cycles, and a few weren't calculated. In rev-vdW-DF2 it grew the metal in 13 of 15 that did (7 if every adsorbate crowds every other, and 4 in RPBE), though two of those were only a Cu precursor's own decomposition. The count stayed at 13 until more of nitrogen's steps were added, which made it 14, but that came after these results had been seen, so the gain is no test. It grew the metal in just 2 of 12 more that had been set aside as poorer tests. It grew a conducting nitride in 2 of 10 that did, and only from 450 °C. Of 28 that gave an oxide, another nitride or nothing, it wrongly grew the conductor in 11 (4 with that crowding), and nothing in 14. With O₂ or O₃ as the only co-reactant, all 12 processes of Co, Cu, Ni and W really gave oxides, but it gave the metal in 7. It was off by a mean 122 K (23% of the absolute temperature; +89 K with its sign) in 11 lowest reported temperatures of growth, most of all on the nitrides, against 79 K for guessing their median. In 11 temperatures of decomposition, many only bounds and none on Cu or Ni, it was off by 264 K (51%; +264 K), or 135 K (26%; +84 K) with graphite, against 66 K. Those figures count as 650 °C the 2 that didn't grow below that, and the 7 that didn't decompose (1 with graphite)."], "members": [{"member": "Ir(C2H4)2Cp", "note": "None up to 923 K in RPBE. Perhaps lower in rev-vdW-DF2, r²SCAN+rVV10 and optB88-vdW. The precursor's carbon has no sink in the model's main runs, so any that stays shuts the face, and limits the growth by assumption. A lack of deposition by the precursor alone, or a window's upper end, is therefore no sign that it's stable. In the other limit, if its carbon can also become graphite with no barrier, which may be too easy, the precursor alone first goes on depositing at 425 °C in rev-vdW-DF2. Only bare C atoms and chains become graphite, so any other fragments can jam the face, and delay that by over 100 K."}, {"member": "Ir(CH2CHCH2)(CO)3", "note": "Perhaps lower in rev-vdW-DF2, r²SCAN+rVV10 and RPBE. With shared crowding, 398 K. Any metal from the precursor by itself grows at this compound face's rates, though it would soon cover the face, so such growth may be false. At 375 to 400 °C in r²SCAN+rVV10; 400 °C in RPBE the deposit rises in step with the precursor's dose, though the precursor alone deposits almost nothing. That run has only the shared steps, and may crowd the precursor's own O, N or Si differently, so either result may be false. The precursor's carbon has no sink in the model's main runs, so any that stays shuts the face, and limits the growth by assumption. A lack of deposition by the precursor alone, or a window's upper end, is therefore no sign that it's stable. In the other limit, if its carbon can also become graphite with no barrier, which may be too easy, the precursor alone first goes on depositing at 275 °C in rev-vdW-DF2. Only bare C atoms and chains become graphite, so any other fragments can jam the face, and delay that by over 100 K.", "optB88-vdW": 398.0}, {"member": "Ir(CH2CHCH2)3", "note": "None up to 923 K in RPBE. Perhaps lower in rev-vdW-DF2, r²SCAN+rVV10 and optB88-vdW. The precursor's carbon has no sink in the model's main runs, so any that stays shuts the face, and limits the growth by assumption. A lack of deposition by the precursor alone, or a window's upper end, is therefore no sign that it's stable. In the other limit, if its carbon can also become graphite with no barrier, which may be too easy, the precursor alone first goes on depositing at 275 °C in rev-vdW-DF2. Only bare C atoms and chains become graphite, so any other fragments can jam the face, and delay that by over 100 K."}, {"member": "Ir(EtCp)(cod)", "note": "None up to 923 K in RPBE. Perhaps lower in rev-vdW-DF2, r²SCAN+rVV10 and optB88-vdW. The precursor's carbon has no sink in the model's main runs, so any that stays shuts the face, and limits the growth by assumption. A lack of deposition by the precursor alone, or a window's upper end, is therefore no sign that it's stable. In the other limit, if its carbon can also become graphite with no barrier, which may be too easy, the precursor alone first goes on depositing at 400 °C in rev-vdW-DF2. Only bare C atoms and chains become graphite, so any other fragments can jam the face, and delay that by over 100 K."}, {"member": "Ir(Me-amd)(CO)2", "note": "None up to 923 K in RPBE. Perhaps lower in rev-vdW-DF2, r²SCAN+rVV10 and optB88-vdW. Any metal from the precursor by itself grows at this compound face's rates, though it would soon cover the face, so such growth may be false. As the precursor lands, a ligand already lets go of much of its hold on the metal, so its binding includes that, and its first barriers aren't those of the whole molecule. Whether a search finds such a form is partly chance, and can make similar precursors' binding differ by over 2 eV. The precursor's carbon has no sink in the model's main runs, so any that stays shuts the face, and limits the growth by assumption. A lack of deposition by the precursor alone, or a window's upper end, is therefore no sign that it's stable. In the other limit, if its carbon can also become graphite with no barrier, which may be too easy, the precursor alone first goes on depositing at 125 °C in rev-vdW-DF2. Only bare C atoms and chains become graphite, so any other fragments can jam the face, and delay that by over 100 K."}, {"member": "Ir(acac)(CO)2", "note": "Perhaps lower in rev-vdW-DF2, r²SCAN+rVV10, optB88-vdW and RPBE. Any metal from the precursor by itself grows at this compound face's rates, though it would soon cover the face, so such growth may be false. The precursor's carbon has no sink in the model's main runs, so any that stays shuts the face, and limits the growth by assumption. A lack of deposition by the precursor alone, or a window's upper end, is therefore no sign that it's stable. In the other limit, if its carbon can also become graphite with no barrier, which may be too easy, the precursor alone still stops up to 650 °C in rev-vdW-DF2. Other residues, or fragments that don't reach bare C, can still shut the face, so that is no sign of stability either."}, {"member": "Ir(acac)3", "note": "None up to 923 K in RPBE. Perhaps lower in rev-vdW-DF2, r²SCAN+rVV10 and optB88-vdW. The precursor's carbon has no sink in the model's main runs, so any that stays shuts the face, and limits the growth by assumption. A lack of deposition by the precursor alone, or a window's upper end, is therefore no sign that it's stable. In the other limit, if its carbon can also become graphite with no barrier, which may be too easy, the precursor alone still stops up to 650 °C in rev-vdW-DF2. Other residues, or fragments that don't reach bare C, can still shut the face, so that is no sign of stability either."}, {"member": "IrCl(CO)3", "note": "None up to 923 K in rev-vdW-DF2, r²SCAN+rVV10, optB88-vdW and RPBE. Any metal from the precursor by itself grows at this compound face's rates, though it would soon cover the face, so such growth may be false. The precursor's carbon has no sink in the model's main runs, so any that stays shuts the face, and limits the growth by assumption. A lack of deposition by the precursor alone, or a window's upper end, is therefore no sign that it's stable. In the other limit, if its carbon can also become graphite with no barrier, which may be too easy, the precursor alone first goes on depositing at 250 °C in rev-vdW-DF2. Only bare C atoms and chains become graphite, so any other fragments can jam the face, and delay that by over 100 K. IrCl3 (which is assumed to be as volatile as IrI3) leaves as fast as its vapour pressure in the model allows at 575 to 650 °C in r²SCAN+rVV10. That rate is an upper bound, and the pressure can be several powers of ten off, so any etching, onset or end of growth there is unsure. Near or below the simulated amounts of Cl*, DFT's layers rebuild the face or react, so their saturation is unsure, and a real face may go on reacting."}, {"member": "IrCp(CO)2", "note": "Perhaps lower in rev-vdW-DF2, r²SCAN+rVV10 and optB88-vdW. The precursor's carbon has no sink in the model's main runs, so any that stays shuts the face, and limits the growth by assumption. A lack of deposition by the precursor alone, or a window's upper end, is therefore no sign that it's stable. In the other limit, if its carbon can also become graphite with no barrier, which may be too easy, the precursor alone first goes on depositing at 475 °C in rev-vdW-DF2. Only bare C atoms and chains become graphite, so any other fragments can jam the face, and delay that by over 100 K.", "RPBE": 473.0}]}, {"quantity": "the lowest temperature at which the precursor by itself goes on depositing if its carbon can also become graphite with no barrier, in K", "methods_and_checks": ["Our own mean-field simulations of thermal ALD on one face of the film, every 25 °C from 50 to 650 °C, with rate constants from plane-wave DFT: rev-vdW-DF2's structures and vibrations, and each functional's single points. Doses are 10 Pa of the precursor for 2 s and 100 Pa of each co-reactant for 10 s. optB88-vdW is close kin to rev-vdW-DF2, and RPBE has no dispersion, which can give a molecule a false barrier to landing. The model has only the film's own surface and buries free carbon only where a quantity says so, so it can miss the decomposition that ends a real window. It assumes that by-products never return, so that an uphill cycle can run, that a dose of Si or B limits itself, and that just one layer of a compound film can react in a cycle, and mixes freely. It also assumes that H and a co-reactant's own species don't crowd the precursor's, though in DFT's layers they do. Many windows rest on that, so a note gives rev-vdW-DF2's value with shared crowding where it differs. Each cycle has its own list of steps, whose choice can change a carbon-bearing precursor's growth hundreds of times, and decide whether there is any. A full layer can jam, since a step's products need their whole size in it, which can give a false lack of growth. Growth can be very sensitive to those sizes: making one residue 7% smaller cut one cycle's a hundredfold, and giving fragments that differ only in H their own sizes, in place of one, moved some onsets by over 200 K, in several functionals alike. Growth counts as the film's where it's near its composition, the precursor doesn't go on depositing with its residues, and no one foreign solid stays favoured, with over one atom a nm² of its foreign elements on the face, through all the doses (in unlimited growth, the precursor's) of the last cycle, or of most of the last ones where they swing. One usually is after some dose, so a real film may be impure. Growth doesn't count as self-limited where a longer dose of the precursor, or of a co-reactant with Al or Zn, was found to raise the deposit steeply, to several layers. All four functionals put every checked deposition from a halide, a carbonyl or RuO4 too far uphill, by about half of its enthalpy's mean size, so a lack of growth, or etching, may be false even where they agree. This model missed our pass mark against published processes (70% of each outcome right, and temperatures within 50 K, better than guessing their median and 75% in order). So did an earlier version, whose cases guided its changes. It ran at its own doses, on flat faces, and is fitted to no case, but wasn't built blind to any. Growth counted, self-limited or not, at any temperature that the paper tried, unless one foreign solid stayed favoured. The figures are rev-vdW-DF2's. Its new cases are too few for a pass. Of 6 processes that grew the metal, it grew it in 3, but all of those are just old cases with one more dose. In 6 that grew an oxide or a nitride, it grew no metal, but nothing else either. For 7 precursors, its temperatures of decomposition were a mean 219 K from the published ones (42% of the absolute temperature; +162 K with its sign), or 120 K (23%; +40 K) if their carbon can become graphite, against 85 K for guessing their median. Many of the published ones are only upper bounds, and one is disputed. On the old cases, which are no test of the changes, it grew the metal in 19 of the 24 that did (RPBE in 4, and rev-vdW-DF2 in 2 if every adsorbate crowds every other), and wrongly in 3 of the 11 that didn't. It was off by 78 K (16%; +58 K) in 18 lowest reported temperatures of growth, against 47 K for guessing, and by 267 K (50%; +255 K) in 8 of decomposition, or 126 K (24%; +37 K) with graphite, against 86 K. Temperatures outside 50 to 650 °C count as those ends, and without graphite 9 of the 15 precursors didn't decompose below 650 °C. Most of the processes that grew the metal burn the ligands of Ru, Rh or Ir, and none confirms the model's growth from a chloride, or of a silicide or an aluminide. The model also missed our pass mark on published processes for Co, Cu, Ni, Pt, W and four nitrides, with no silicide or aluminide among them. They were listed beforehand, but the model was then changed after runs on closely related cycles, and a few weren't calculated. In rev-vdW-DF2 it grew the metal in 13 of 15 that did (7 if every adsorbate crowds every other, and 4 in RPBE), though two of those were only a Cu precursor's own decomposition. The count stayed at 13 until more of nitrogen's steps were added, which made it 14, but that came after these results had been seen, so the gain is no test. It grew the metal in just 2 of 12 more that had been set aside as poorer tests. It grew a conducting nitride in 2 of 10 that did, and only from 450 °C. Of 28 that gave an oxide, another nitride or nothing, it wrongly grew the conductor in 11 (4 with that crowding), and nothing in 14. With O₂ or O₃ as the only co-reactant, all 12 processes of Co, Cu, Ni and W really gave oxides, but it gave the metal in 7. It was off by a mean 122 K (23% of the absolute temperature; +89 K with its sign) in 11 lowest reported temperatures of growth, most of all on the nitrides, against 79 K for guessing their median. In 11 temperatures of decomposition, many only bounds and none on Cu or Ni, it was off by 264 K (51%; +264 K), or 135 K (26%; +84 K) with graphite, against 66 K. Those figures count as 650 °C the 2 that didn't grow below that, and the 7 that didn't decompose (1 with graphite)."], "members": [{"member": "Ir(C2H4)2Cp", "note": "No temperature can be given in RPBE. The precursor's carbon has no sink in the model's main runs, so any that stays shuts the face, and limits the growth by assumption. A lack of deposition by the precursor alone, or a window's upper end, is therefore no sign that it's stable. In the other limit, if its carbon can also become graphite with no barrier, which may be too easy, the precursor alone first goes on depositing at 425 °C in rev-vdW-DF2. Only bare C atoms and chains become graphite, so any other fragments can jam the face, and delay that by over 100 K.", "rev-vdW-DF2": 698.0, "r²SCAN+rVV10": 723.0, "optB88-vdW": 698.0}, {"member": "Ir(CH2CHCH2)(CO)3", "note": "With shared crowding, 573 K. Any metal from the precursor by itself grows at this compound face's rates, though it would soon cover the face, so such growth may be false. At 375 to 400 °C in r²SCAN+rVV10; 400 °C in RPBE the deposit rises in step with the precursor's dose, though the precursor alone deposits almost nothing. That run has only the shared steps, and may crowd the precursor's own O, N or Si differently, so either result may be false. The precursor's carbon has no sink in the model's main runs, so any that stays shuts the face, and limits the growth by assumption. A lack of deposition by the precursor alone, or a window's upper end, is therefore no sign that it's stable. In the other limit, if its carbon can also become graphite with no barrier, which may be too easy, the precursor alone first goes on depositing at 275 °C in rev-vdW-DF2. Only bare C atoms and chains become graphite, so any other fragments can jam the face, and delay that by over 100 K.", "rev-vdW-DF2": 548.0, "r²SCAN+rVV10": 573.0, "optB88-vdW": 598.0, "RPBE": 598.0}, {"member": "Ir(CH2CHCH2)3", "note": "No temperature can be given in RPBE. With shared crowding, 573 K. The precursor's carbon has no sink in the model's main runs, so any that stays shuts the face, and limits the growth by assumption. A lack of deposition by the precursor alone, or a window's upper end, is therefore no sign that it's stable. In the other limit, if its carbon can also become graphite with no barrier, which may be too easy, the precursor alone first goes on depositing at 275 °C in rev-vdW-DF2. Only bare C atoms and chains become graphite, so any other fragments can jam the face, and delay that by over 100 K.", "rev-vdW-DF2": 548.0, "r²SCAN+rVV10": 548.0, "optB88-vdW": 573.0}, {"member": "Ir(EtCp)(cod)", "note": "No temperature can be given in RPBE. The precursor's carbon has no sink in the model's main runs, so any that stays shuts the face, and limits the growth by assumption. A lack of deposition by the precursor alone, or a window's upper end, is therefore no sign that it's stable. In the other limit, if its carbon can also become graphite with no barrier, which may be too easy, the precursor alone first goes on depositing at 400 °C in rev-vdW-DF2. Only bare C atoms and chains become graphite, so any other fragments can jam the face, and delay that by over 100 K.", "rev-vdW-DF2": 673.0, "r²SCAN+rVV10": 723.0, "optB88-vdW": 673.0}, {"member": "Ir(Me-amd)(CO)2", "note": "Any metal from the precursor by itself grows at this compound face's rates, though it would soon cover the face, so such growth may be false. As the precursor lands, a ligand already lets go of much of its hold on the metal, so its binding includes that, and its first barriers aren't those of the whole molecule. Whether a search finds such a form is partly chance, and can make similar precursors' binding differ by over 2 eV. The precursor's carbon has no sink in the model's main runs, so any that stays shuts the face, and limits the growth by assumption. A lack of deposition by the precursor alone, or a window's upper end, is therefore no sign that it's stable. In the other limit, if its carbon can also become graphite with no barrier, which may be too easy, the precursor alone first goes on depositing at 125 °C in rev-vdW-DF2. Only bare C atoms and chains become graphite, so any other fragments can jam the face, and delay that by over 100 K.", "rev-vdW-DF2": 398.0, "r²SCAN+rVV10": 423.0, "optB88-vdW": 398.0, "RPBE": 423.0}, {"member": "Ir(acac)(CO)2", "note": "No temperature can be given in rev-vdW-DF2, r²SCAN+rVV10, optB88-vdW and RPBE. Any metal from the precursor by itself grows at this compound face's rates, though it would soon cover the face, so such growth may be false. The precursor's carbon has no sink in the model's main runs, so any that stays shuts the face, and limits the growth by assumption. A lack of deposition by the precursor alone, or a window's upper end, is therefore no sign that it's stable. In the other limit, if its carbon can also become graphite with no barrier, which may be too easy, the precursor alone still stops up to 650 °C in rev-vdW-DF2. Other residues, or fragments that don't reach bare C, can still shut the face, so that is no sign of stability either."}, {"member": "Ir(acac)3", "note": "No temperature can be given in rev-vdW-DF2, r²SCAN+rVV10, optB88-vdW and RPBE. The precursor's carbon has no sink in the model's main runs, so any that stays shuts the face, and limits the growth by assumption. A lack of deposition by the precursor alone, or a window's upper end, is therefore no sign that it's stable. In the other limit, if its carbon can also become graphite with no barrier, which may be too easy, the precursor alone still stops up to 650 °C in rev-vdW-DF2. Other residues, or fragments that don't reach bare C, can still shut the face, so that is no sign of stability either."}, {"member": "IrCl(CO)3", "note": "Any metal from the precursor by itself grows at this compound face's rates, though it would soon cover the face, so such growth may be false. The precursor's carbon has no sink in the model's main runs, so any that stays shuts the face, and limits the growth by assumption. A lack of deposition by the precursor alone, or a window's upper end, is therefore no sign that it's stable. In the other limit, if its carbon can also become graphite with no barrier, which may be too easy, the precursor alone first goes on depositing at 250 °C in rev-vdW-DF2. Only bare C atoms and chains become graphite, so any other fragments can jam the face, and delay that by over 100 K. IrCl3 (which is assumed to be as volatile as IrI3) leaves as fast as its vapour pressure in the model allows at 575 to 650 °C in r²SCAN+rVV10. That rate is an upper bound, and the pressure can be several powers of ten off, so any etching, onset or end of growth there is unsure. Near or below the simulated amounts of Cl*, DFT's layers rebuild the face or react, so their saturation is unsure, and a real face may go on reacting.", "rev-vdW-DF2": 523.0, "r²SCAN+rVV10": 523.0, "optB88-vdW": 548.0, "RPBE": 473.0}, {"member": "IrCp(CO)2", "note": "With shared crowding, 723 K. The precursor's carbon has no sink in the model's main runs, so any that stays shuts the face, and limits the growth by assumption. A lack of deposition by the precursor alone, or a window's upper end, is therefore no sign that it's stable. In the other limit, if its carbon can also become graphite with no barrier, which may be too easy, the precursor alone first goes on depositing at 475 °C in rev-vdW-DF2. Only bare C atoms and chains become graphite, so any other fragments can jam the face, and delay that by over 100 K.", "rev-vdW-DF2": 748.0, "r²SCAN+rVV10": 773.0, "optB88-vdW": 723.0, "RPBE": 698.0}], "agreement": {"margin": 25.0, "all methods but RPBE": {"on_each_member's_sign": {"agree": 7, "disagree": 0}, "on_each_pair's_order": {"agree": 16, "disagree": 0, "too_close_to_tell": 5}}, "all methods": {"on_each_member's_sign": {"agree": 7, "disagree": 0}, "on_each_pair's_order": {"agree": 16, "disagree": 0, "too_close_to_tell": 5}}, "r²SCAN+rVV10 against rev-vdW-DF2": {"on_each_member's_sign": {"agree": 7, "disagree": 0}, "on_each_pair's_order": {"agree": 17, "disagree": 0, "too_close_to_tell": 4}, "mean_difference": 21.4, "mean_absolute_difference_as_percent_of_the_mean_size": 3.6, "mean_absolute_difference_in_changes_between_members_as_percent_of_their_mean_size": 13.1}, "optB88-vdW against rev-vdW-DF2": {"on_each_member's_sign": {"agree": 7, "disagree": 0}, "on_each_pair's_order": {"agree": 16, "disagree": 0, "too_close_to_tell": 5}, "mean_difference": 10.7, "mean_absolute_difference_as_percent_of_the_mean_size": 3.0, "mean_absolute_difference_in_changes_between_members_as_percent_of_their_mean_size": 19.7}, "RPBE against rev-vdW-DF2": {"on_each_member's_sign": {"agree": 4, "disagree": 0}, "on_each_pair's_order": {"agree": 5, "disagree": 0, "too_close_to_tell": 1}, "mean_difference": -6.25, "mean_absolute_difference_as_percent_of_the_mean_size": 7.9, "mean_absolute_difference_in_changes_between_members_as_percent_of_their_mean_size": 34.9}}}, {"quantity": "the width of the film's window of self-limited growth up to 400 °C, in K (25 for each temperature in it)", "methods_and_checks": ["Our own mean-field simulations of thermal ALD on one face of the film, every 25 °C from 50 to 650 °C, with rate constants from plane-wave DFT: rev-vdW-DF2's structures and vibrations, and each functional's single points. Doses are 10 Pa of the precursor for 2 s and 100 Pa of each co-reactant for 10 s. optB88-vdW is close kin to rev-vdW-DF2, and RPBE has no dispersion, which can give a molecule a false barrier to landing. The model has only the film's own surface and buries free carbon only where a quantity says so, so it can miss the decomposition that ends a real window. It assumes that by-products never return, so that an uphill cycle can run, that a dose of Si or B limits itself, and that just one layer of a compound film can react in a cycle, and mixes freely. It also assumes that H and a co-reactant's own species don't crowd the precursor's, though in DFT's layers they do. Many windows rest on that, so a note gives rev-vdW-DF2's value with shared crowding where it differs. Each cycle has its own list of steps, whose choice can change a carbon-bearing precursor's growth hundreds of times, and decide whether there is any. A full layer can jam, since a step's products need their whole size in it, which can give a false lack of growth. Growth can be very sensitive to those sizes: making one residue 7% smaller cut one cycle's a hundredfold, and giving fragments that differ only in H their own sizes, in place of one, moved some onsets by over 200 K, in several functionals alike. Growth counts as the film's where it's near its composition, the precursor doesn't go on depositing with its residues, and no one foreign solid stays favoured, with over one atom a nm² of its foreign elements on the face, through all the doses (in unlimited growth, the precursor's) of the last cycle, or of most of the last ones where they swing. One usually is after some dose, so a real film may be impure. Growth doesn't count as self-limited where a longer dose of the precursor, or of a co-reactant with Al or Zn, was found to raise the deposit steeply, to several layers. All four functionals put every checked deposition from a halide, a carbonyl or RuO4 too far uphill, by about half of its enthalpy's mean size, so a lack of growth, or etching, may be false even where they agree. This model missed our pass mark against published processes (70% of each outcome right, and temperatures within 50 K, better than guessing their median and 75% in order). So did an earlier version, whose cases guided its changes. It ran at its own doses, on flat faces, and is fitted to no case, but wasn't built blind to any. Growth counted, self-limited or not, at any temperature that the paper tried, unless one foreign solid stayed favoured. The figures are rev-vdW-DF2's. Its new cases are too few for a pass. Of 6 processes that grew the metal, it grew it in 3, but all of those are just old cases with one more dose. In 6 that grew an oxide or a nitride, it grew no metal, but nothing else either. For 7 precursors, its temperatures of decomposition were a mean 219 K from the published ones (42% of the absolute temperature; +162 K with its sign), or 120 K (23%; +40 K) if their carbon can become graphite, against 85 K for guessing their median. Many of the published ones are only upper bounds, and one is disputed. On the old cases, which are no test of the changes, it grew the metal in 19 of the 24 that did (RPBE in 4, and rev-vdW-DF2 in 2 if every adsorbate crowds every other), and wrongly in 3 of the 11 that didn't. It was off by 78 K (16%; +58 K) in 18 lowest reported temperatures of growth, against 47 K for guessing, and by 267 K (50%; +255 K) in 8 of decomposition, or 126 K (24%; +37 K) with graphite, against 86 K. Temperatures outside 50 to 650 °C count as those ends, and without graphite 9 of the 15 precursors didn't decompose below 650 °C. Most of the processes that grew the metal burn the ligands of Ru, Rh or Ir, and none confirms the model's growth from a chloride, or of a silicide or an aluminide. The model also missed our pass mark on published processes for Co, Cu, Ni, Pt, W and four nitrides, with no silicide or aluminide among them. They were listed beforehand, but the model was then changed after runs on closely related cycles, and a few weren't calculated. In rev-vdW-DF2 it grew the metal in 13 of 15 that did (7 if every adsorbate crowds every other, and 4 in RPBE), though two of those were only a Cu precursor's own decomposition. The count stayed at 13 until more of nitrogen's steps were added, which made it 14, but that came after these results had been seen, so the gain is no test. It grew the metal in just 2 of 12 more that had been set aside as poorer tests. It grew a conducting nitride in 2 of 10 that did, and only from 450 °C. Of 28 that gave an oxide, another nitride or nothing, it wrongly grew the conductor in 11 (4 with that crowding), and nothing in 14. With O₂ or O₃ as the only co-reactant, all 12 processes of Co, Cu, Ni and W really gave oxides, but it gave the metal in 7. It was off by a mean 122 K (23% of the absolute temperature; +89 K with its sign) in 11 lowest reported temperatures of growth, most of all on the nitrides, against 79 K for guessing their median. In 11 temperatures of decomposition, many only bounds and none on Cu or Ni, it was off by 264 K (51%; +264 K), or 135 K (26%; +84 K) with graphite, against 66 K. Those figures count as 650 °C the 2 that didn't grow below that, and the 7 that didn't decompose (1 with graphite)."], "members": [{"member": "Ir(C2H4)2Cp", "note": "With shared crowding, 50 K. The precursor's carbon has no sink in the model's main runs, so any that stays shuts the face, and limits the growth by assumption. A lack of deposition by the precursor alone, or a window's upper end, is therefore no sign that it's stable. In the other limit, if its carbon can also become graphite with no barrier, which may be too easy, the precursor alone first goes on depositing at 425 °C in rev-vdW-DF2. Only bare C atoms and chains become graphite, so any other fragments can jam the face, and delay that by over 100 K.", "rev-vdW-DF2": 0.0, "r²SCAN+rVV10": 25.0, "optB88-vdW": 0.0, "RPBE": 0.0}, {"member": "Ir(CH2CHCH2)(CO)3", "note": "With shared crowding, 25 K. Any metal from the precursor by itself grows at this compound face's rates, though it would soon cover the face, so such growth may be false. At 375 to 400 °C in r²SCAN+rVV10; 400 °C in RPBE the deposit rises in step with the precursor's dose, though the precursor alone deposits almost nothing. That run has only the shared steps, and may crowd the precursor's own O, N or Si differently, so either result may be false. The precursor's carbon has no sink in the model's main runs, so any that stays shuts the face, and limits the growth by assumption. A lack of deposition by the precursor alone, or a window's upper end, is therefore no sign that it's stable. In the other limit, if its carbon can also become graphite with no barrier, which may be too easy, the precursor alone first goes on depositing at 275 °C in rev-vdW-DF2. Only bare C atoms and chains become graphite, so any other fragments can jam the face, and delay that by over 100 K. Growth counts as self-limited at 375 °C in optB88-vdW, but may not be saturated, since at up to 100 K less the deposit rises steeply with a longer dose. In rev-vdW-DF2 at 350 to 400 °C a dose converts or removes nearly all of the main solid in the one layer within reach, so with a deeper reach it might go on.", "rev-vdW-DF2": 0.0, "r²SCAN+rVV10": 75.0, "optB88-vdW": 0.0, "RPBE": 0.0}, {"member": "Ir(CH2CHCH2)3", "note": "The precursor's carbon has no sink in the model's main runs, so any that stays shuts the face, and limits the growth by assumption. A lack of deposition by the precursor alone, or a window's upper end, is therefore no sign that it's stable. In the other limit, if its carbon can also become graphite with no barrier, which may be too easy, the precursor alone first goes on depositing at 275 °C in rev-vdW-DF2. Only bare C atoms and chains become graphite, so any other fragments can jam the face, and delay that by over 100 K. Growth counts as self-limited at 350 to 425 °C in optB88-vdW, but may not be saturated, since at up to 100 K less the deposit rises steeply with a longer dose.", "rev-vdW-DF2": 0.0, "r²SCAN+rVV10": 25.0, "optB88-vdW": 0.0, "RPBE": 0.0}, {"member": "Ir(EtCp)(cod)", "note": "The precursor's carbon has no sink in the model's main runs, so any that stays shuts the face, and limits the growth by assumption. A lack of deposition by the precursor alone, or a window's upper end, is therefore no sign that it's stable. In the other limit, if its carbon can also become graphite with no barrier, which may be too easy, the precursor alone first goes on depositing at 400 °C in rev-vdW-DF2. Only bare C atoms and chains become graphite, so any other fragments can jam the face, and delay that by over 100 K. Growth counts as self-limited at 550 to 625 °C in r²SCAN+rVV10, but may not be saturated, since at up to 100 K less the deposit rises steeply with a longer dose.", "rev-vdW-DF2": 0.0, "r²SCAN+rVV10": 0.0, "optB88-vdW": 0.0, "RPBE": 0.0}, {"member": "Ir(Me-amd)(CO)2", "note": "Any metal from the precursor by itself grows at this compound face's rates, though it would soon cover the face, so such growth may be false. As the precursor lands, a ligand already lets go of much of its hold on the metal, so its binding includes that, and its first barriers aren't those of the whole molecule. Whether a search finds such a form is partly chance, and can make similar precursors' binding differ by over 2 eV. The precursor's carbon has no sink in the model's main runs, so any that stays shuts the face, and limits the growth by assumption. A lack of deposition by the precursor alone, or a window's upper end, is therefore no sign that it's stable. In the other limit, if its carbon can also become graphite with no barrier, which may be too easy, the precursor alone first goes on depositing at 125 °C in rev-vdW-DF2. Only bare C atoms and chains become graphite, so any other fragments can jam the face, and delay that by over 100 K. Growth counts as self-limited at 175 °C in r²SCAN+rVV10, though it's unlimited at a lower temperature. Only thresholds tell the two apart, so it may still rise in step with the dose.", "rev-vdW-DF2": 0.0, "r²SCAN+rVV10": 0.0, "optB88-vdW": 0.0, "RPBE": 0.0}, {"member": "Ir(acac)(CO)2", "note": "Any metal from the precursor by itself grows at this compound face's rates, though it would soon cover the face, so such growth may be false. The precursor's carbon has no sink in the model's main runs, so any that stays shuts the face, and limits the growth by assumption. A lack of deposition by the precursor alone, or a window's upper end, is therefore no sign that it's stable. In the other limit, if its carbon can also become graphite with no barrier, which may be too easy, the precursor alone still stops up to 650 °C in rev-vdW-DF2. Other residues, or fragments that don't reach bare C, can still shut the face, so that is no sign of stability either.", "rev-vdW-DF2": 0.0, "r²SCAN+rVV10": 0.0, "optB88-vdW": 0.0, "RPBE": 0.0}, {"member": "Ir(acac)3", "note": "The precursor's carbon has no sink in the model's main runs, so any that stays shuts the face, and limits the growth by assumption. A lack of deposition by the precursor alone, or a window's upper end, is therefore no sign that it's stable. In the other limit, if its carbon can also become graphite with no barrier, which may be too easy, the precursor alone still stops up to 650 °C in rev-vdW-DF2. Other residues, or fragments that don't reach bare C, can still shut the face, so that is no sign of stability either.", "rev-vdW-DF2": 0.0, "r²SCAN+rVV10": 0.0, "optB88-vdW": 0.0, "RPBE": 0.0}, {"member": "IrCl(CO)3", "note": "Any metal from the precursor by itself grows at this compound face's rates, though it would soon cover the face, so such growth may be false. The precursor's carbon has no sink in the model's main runs, so any that stays shuts the face, and limits the growth by assumption. A lack of deposition by the precursor alone, or a window's upper end, is therefore no sign that it's stable. In the other limit, if its carbon can also become graphite with no barrier, which may be too easy, the precursor alone first goes on depositing at 250 °C in rev-vdW-DF2. Only bare C atoms and chains become graphite, so any other fragments can jam the face, and delay that by over 100 K. IrCl3 (which is assumed to be as volatile as IrI3) leaves as fast as its vapour pressure in the model allows at 575 to 650 °C in r²SCAN+rVV10. That rate is an upper bound, and the pressure can be several powers of ten off, so any etching, onset or end of growth there is unsure. Growth counts as self-limited at 275 °C in r²SCAN+rVV10, though it's unlimited at a lower temperature. Only thresholds tell the two apart, so it may still rise in step with the dose. At 225 and 300 °C in rev-vdW-DF2; 350 °C in optB88-vdW the cycles don't settle, but swing, and their mean is given. Such swings need the model's uniform layer, and may not be real. In rev-vdW-DF2 at 225 to 400 °C a dose converts or removes nearly all of the main solid in the one layer within reach, so with a deeper reach it might go on. Near or below the simulated amounts of Cl*, DFT's layers rebuild the face or react, so their saturation is unsure, and a real face may go on reacting.", "rev-vdW-DF2": 0.0, "r²SCAN+rVV10": 0.0, "optB88-vdW": 0.0, "RPBE": 0.0}, {"member": "IrCp(CO)2", "note": "The precursor's carbon has no sink in the model's main runs, so any that stays shuts the face, and limits the growth by assumption. A lack of deposition by the precursor alone, or a window's upper end, is therefore no sign that it's stable. In the other limit, if its carbon can also become graphite with no barrier, which may be too easy, the precursor alone first goes on depositing at 475 °C in rev-vdW-DF2. Only bare C atoms and chains become graphite, so any other fragments can jam the face, and delay that by over 100 K. Growth counts as self-limited at 475 to 550 °C in r²SCAN+rVV10; 450 to 525 °C in RPBE, but may not be saturated, since at up to 100 K less the deposit rises steeply with a longer dose.", "rev-vdW-DF2": 0.0, "r²SCAN+rVV10": 125.0, "optB88-vdW": 0.0, "RPBE": 0.0}, {"member": "IrF6", "note": "With shared crowding, 25 K. AlF or AlF3 or IrF4 leaves as fast as its vapour pressure in the model allows at 375 to 500 °C in rev-vdW-DF2; 50 to 75 and 475 to 650 °C in r²SCAN+rVV10; 50 and 425 to 550 °C in optB88-vdW; 150 to 200 °C in RPBE. That rate is an upper bound, and the pressure can be several powers of ten off, so any etching, onset or end of growth there is unsure. At 300 to 350 °C in rev-vdW-DF2; 350 to 400 and 450 °C in r²SCAN+rVV10; 300 to 400 °C in optB88-vdW the cycles don't settle, but swing, and their mean is given. Such swings need the model's uniform layer, and may not be real. In rev-vdW-DF2 at 350 to 400 °C a dose converts or removes nearly all of the main solid in the one layer within reach, so with a deeper reach it might go on. Near or below the simulated amounts of F*, DFT's layers rebuild the face or react, so their saturation is unsure, and a real face may go on reacting.", "rev-vdW-DF2": 0.0, "r²SCAN+rVV10": 0.0, "optB88-vdW": 0.0, "RPBE": 0.0}, {"member": "IrH(PF3)4", "note": "AlF or AlF3 leaves as fast as its vapour pressure in the model allows at 425 and 500 to 525 °C in r²SCAN+rVV10; 425 °C in optB88-vdW. That rate is an upper bound, and the pressure can be several powers of ten off, so any etching, onset or end of growth there is unsure.", "rev-vdW-DF2": 0.0, "r²SCAN+rVV10": 0.0, "optB88-vdW": 0.0, "RPBE": 0.0}], "agreement": {"margin": 25.0, "all methods but RPBE": {"on_each_member's_sign": {"agree": 0, "disagree": 0, "too_close_to_tell": 11}, "on_each_pair's_order": {"agree": 0, "disagree": 0, "too_close_to_tell": 55}}, "all methods": {"on_each_member's_sign": {"agree": 0, "disagree": 0, "too_close_to_tell": 11}, "on_each_pair's_order": {"agree": 0, "disagree": 0, "too_close_to_tell": 55}}, "r²SCAN+rVV10 against rev-vdW-DF2": {"on_each_member's_sign": {"agree": 0, "disagree": 0, "too_close_to_tell": 11}, "on_each_pair's_order": {"agree": 0, "disagree": 0, "too_close_to_tell": 55}, "mean_difference": 22.7, "mean_absolute_difference_as_percent_of_the_mean_size": null, "mean_absolute_difference_in_changes_between_members_as_percent_of_their_mean_size": null}, "optB88-vdW against rev-vdW-DF2": {"on_each_member's_sign": {"agree": 0, "disagree": 0, "too_close_to_tell": 11}, "on_each_pair's_order": {"agree": 0, "disagree": 0, "too_close_to_tell": 55}, "mean_difference": 0.0, "mean_absolute_difference_as_percent_of_the_mean_size": null, "mean_absolute_difference_in_changes_between_members_as_percent_of_their_mean_size": null}, "RPBE against rev-vdW-DF2": {"on_each_member's_sign": {"agree": 0, "disagree": 0, "too_close_to_tell": 11}, "on_each_pair's_order": {"agree": 0, "disagree": 0, "too_close_to_tell": 55}, "mean_difference": 0.0, "mean_absolute_difference_as_percent_of_the_mean_size": null, "mean_absolute_difference_in_changes_between_members_as_percent_of_their_mean_size": null}}}]}